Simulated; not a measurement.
{"formula": "K4PaO5", "space_group": "P-1", "property": "orbital make-up of the electronic states", "method": {"name": "r²SCAN, with Löwdin's projections of the states", "program": "our DFT code", "known_error": "In our tests on 61 crystals, our DFT code and VASP agreed within 0.05 eV on a centre and 1 point on a share nine times in ten, but another choice of orbitals often changes a share by 10 to 60% of itself, and typically moves a centre by 0.1 eV, or by 0.3 for an early metal's d and 0.7 for a metal's p."}, "notes": ["Our DFT code projects the states on free atoms' orbitals, made orthogonal by Löwdin's method, and our own script averages over energy, so counts and shares are approximate.", "A shell's centre is the mean energy of the middle 80% of its filled states, over all its element's atoms, and its marks are the means around their 10% and 90% points. Its count includes its share of the bonds, so a formally empty shell has one too.", "What a shell has below the lowest energy that is counted, as in the 2s bands of N, O and F, is left out, so its count can be short.", "Energies are from the valence-band top, and states are counted down to −12 eV, or −17 for K 3p. A shell may have gaps between its marks, so its centre is a mean and needn't be a level. Weight in a distant band can pull a mark far out, and the centre too.", "In reality the 5f states of Pa are much changed by spin–orbit coupling and by correlation, which are left out, so their figures are only a rough guide.", "The shares of the highest filled and the lowest empty state are means over any states that are degenerate with them. Those within 0.3 eV can differ, since a flatter band nearby can outweigh that state.", "The rest of the states lies in shells that aren't named, such as most elements' outer s, or in no orbital, as between the atoms. Most metals' empty p shells aren't projected on, so their neighbours' counts and shares take in part of that weight.", "The d shell of Pa is wide enough to take in part of the neighbours' states, so its weight in the filled states can be too high.", "The remaining notes are on the crystal's structure and ground state.", "Few compounds of Pa have been made, so a missing competing phase is likelier than usual.", "By the formula's charges, its anions' p bands have holes, which r²SCAN tends to spread too far. A real crystal would probably trap those, on single anions or between two, and so have a wider gap.", "r²SCAN can choose the wrong magnetic order, or give one to a crystal that really has none."], "caution": "The crystal's structure or ground state is in some doubt; see the notes after the results.", "structure": {"cell": {"a": 6.543, "b": 6.469, "c": 9.821, "alpha": 108.97, "beta": 101.23, "gamma": 102.45}, "sites": [["K", "1a", 0, 0, 0], ["K", "1f", 0.5, 0, 0.5], ["K", "2i", -0.0019, 0.3882, 0.8006], ["K", "2i", 0.0193, 0.7994, 0.5954], ["K", "2i", 0.4997, 0.8001, 0.0955], ["Pa", "2i", 0.4944, 0.4036, 0.3019], ["O", "2i", 0.2853, 0.4057, 0.105], ["O", "2i", 0.2854, 0.0837, 0.2641], ["O", "2i", 0.2942, 0.2768, 0.6571], ["O", "2i", 0.296, 0.7467, 0.8102], ["O", "2i", 0.315, 0.5692, 0.4634]], "relaxed_in": "r²SCAN", "starting_structure": "a guess, made by putting other elements into another crystal's structure, and relaxing or resizing it with learned potentials"}, "values": {"filled_shells": {"K 3p": {"electrons_per_atom": 6.0, "centre_eV": -12.26, "lower_mark_eV": -12.7, "upper_mark_eV": -11.9}, "Pa 6d": {"electrons_per_atom": 1.7, "centre_eV": -2.33, "lower_mark_eV": -2.8, "upper_mark_eV": -1.6}, "Pa 5f": {"electrons_per_atom": 1.6, "centre_eV": -1.27, "lower_mark_eV": -1.9, "upper_mark_eV": -0.4}, "O 2p": {"electrons_per_atom": 4.8, "centre_eV": -1.38, "lower_mark_eV": -2.6, "upper_mark_eV": -0.3}}, "shares_within_0.3_eV_of_the_valence_band_top_percent": {"O 2p": 86, "Pa 5f": 4, "the rest": 9}, "shares_within_0.3_eV_of_the_conduction_band_bottom_percent": {"O 2p": 82, "Pa 5f": 6, "the rest": 11}, "shares_of_the_highest_filled_state_percent": {"O 2p": 85, "Pa 5f": 4, "the rest": 10}, "shares_of_the_lowest_empty_state_percent": {"O 2p": 80, "Pa 5f": 8, "the rest": 11}, "other_spins_edge_below_the_valence_band_top_eV": 0.16, "other_spins_edge_above_the_conduction_band_bottom_eV": 3.63, "top_and_bottom_have_opposite_spins": false}, "ground_state": {"method": "r²SCAN", "program": "our DFT code", "energy_above_hull_meV_per_atom": 52, "magnetic_order": "ferromagnetic", "kind_of_order_is_decided_in_this_method": false}, "notes_on_the_results": {"notes": ["The highest energy at which K 3p holds most of the states is −11.74 eV, and the next band begins 8.50 eV above that.", "The remaining notes are on the crystal's structure and ground state.", "The magnetic order is undecided, since the lowest states are too close to rank with confidence."]}, "run_times": {"this_property": ["Our DFT code, r²SCAN single point with density of states (20 atoms, 100 k-points, 630-point k-mesh for the density of states, spin-polarised): 3.0 min on 16 vCPUs (Intel Xeon)."]}}